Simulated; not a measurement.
{"series": "The cleavage of wurtzite crystals on (1 0 -1 0), with Fe between sites, 1 in 4 cells", "what_changes": "the crystal", "about": "These values are gathered from the members' own records, and the series may have further members that aren't given here. A pair of members is compared in the methods that have both. The methods disagree on it if two put it in opposite orders, each by more than any stated margin, and it's otherwise too close to tell if one is within that margin. Signs are counted likewise. A percentage is null where the mean size is within the margin. Agreement between methods doesn't show that they're right.", "quantities": [{"quantity": "the change in the relaxed work of separation, in eV for each guest", "methods_and_checks": ["The work of separation is the energy to part the crystal at a cut, per unit area, and so is the sum of the two new faces' energies. The rigid one moves the two sides apart with no atom relaxed, and the traction is its slope with the opening. The relaxed work's change for each guest is the guest's energy on the new face less that in the crystal, which is the segregation energy in Rice and Wang's theory of embrittlement. A negative one weakens the crystal. The number of guests is fixed, as in a fast fracture, and every cell is neutral. r²SCAN relaxed a member in VASP 6.6.1 (a patched build), and any other functional is a single point on its structures, strained to its own lattice but for HSE06 and r²SCAN+rVV10. Values of this sort haven't been checked against measurements."], "members": [{"member": "AlN", "note": "The clean slab's relaxation reaches its held middle, whose bonds changed by up to 1.4% and whose forces reach 0.5 eV/Å. So a thicker slab may give a lower work. The rigid cut was tried with the guest on either half, and that of the lower work is given.", "r2SCAN": -4.7, "PBEsol": -3.56, "r2SCAN+rVV10": -4.63, "HSE06": -4.95}, {"member": "GaN", "note": "HSE06 gave no result with the guests. Our computing time ended before its runs did. On the face the guest has taken the site of one of the host's Ga atoms, and pushed that out, so the change in the relaxed work includes that exchange.", "r2SCAN": -5.19, "PBEsol": -4.01, "r2SCAN+rVV10": -5.08}], "agreement": {"margin": 0.03, "all methods": {"on_each_member's_sign": {"agree": 2, "disagree": 0}, "on_each_pair's_order": {"agree": 1, "disagree": 0}}, "PBEsol against r2SCAN": {"on_each_member's_sign": {"agree": 2, "disagree": 0}, "on_each_pair's_order": {"agree": 1, "disagree": 0}, "mean_difference": 1.16, "mean_absolute_difference_as_percent_of_the_mean_size": 23.5, "mean_absolute_difference_in_changes_between_members_as_percent_of_their_mean_size": 8.2}, "r2SCAN+rVV10 against r2SCAN": {"on_each_member's_sign": {"agree": 2, "disagree": 0}, "on_each_pair's_order": {"agree": 1, "disagree": 0}, "mean_difference": 0.09, "mean_absolute_difference_as_percent_of_the_mean_size": 1.8, "mean_absolute_difference_in_changes_between_members_as_percent_of_their_mean_size": 8.2}}}, {"quantity": "the change in the peak of the rigid traction, in per cent", "methods_and_checks": ["The work of separation is the energy to part the crystal at a cut, per unit area, and so is the sum of the two new faces' energies. The rigid one moves the two sides apart with no atom relaxed, and the traction is its slope with the opening. The relaxed work's change for each guest is the guest's energy on the new face less that in the crystal, which is the segregation energy in Rice and Wang's theory of embrittlement. A negative one weakens the crystal. The number of guests is fixed, as in a fast fracture, and every cell is neutral. r²SCAN relaxed a member in VASP 6.6.1 (a patched build), and any other functional is a single point on its structures, strained to its own lattice but for HSE06 and r²SCAN+rVV10. Values of this sort haven't been checked against measurements."], "members": [{"member": "AlN", "note": "The clean slab's relaxation reaches its held middle, whose bonds changed by up to 1.4% and whose forces reach 0.5 eV/Å. So a thicker slab may give a lower work. The rigid cut was tried with the guest on either half, and that of the lower work is given.", "r2SCAN": -11.1, "PBEsol": -10.3, "r2SCAN+rVV10": -10.7}, {"member": "GaN", "note": "HSE06 gave no result with the guests. Our computing time ended before its runs did. On the face the guest has taken the site of one of the host's Ga atoms, and pushed that out, so the change in the relaxed work includes that exchange.", "r2SCAN": -17.7, "PBEsol": -16.2, "r2SCAN+rVV10": -16.9}], "agreement": {"margin": 1.0, "all methods": {"on_each_member's_sign": {"agree": 2, "disagree": 0}, "on_each_pair's_order": {"agree": 1, "disagree": 0}}, "PBEsol against r2SCAN": {"on_each_member's_sign": {"agree": 2, "disagree": 0}, "on_each_pair's_order": {"agree": 1, "disagree": 0}, "mean_difference": 1.15, "mean_absolute_difference_as_percent_of_the_mean_size": 8.0, "mean_absolute_difference_in_changes_between_members_as_percent_of_their_mean_size": 10.6}, "r2SCAN+rVV10 against r2SCAN": {"on_each_member's_sign": {"agree": 2, "disagree": 0}, "on_each_pair's_order": {"agree": 1, "disagree": 0}, "mean_difference": 0.6, "mean_absolute_difference_as_percent_of_the_mean_size": 4.2, "mean_absolute_difference_in_changes_between_members_as_percent_of_their_mean_size": 6.1}}}]}